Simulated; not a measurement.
{"material": "F-43m TaRuSb(100) on Fm-3m SrS(100)", "family": "junctions of semiconductors and insulators", "design": {"substrate": "SrS", "film": "TaRuSb", "fit": 1}, "method": "One abrupt interface between two stoichiometric slabs in vacuum, at 0 K, with the film strained to the substrate. Indices are on the axes of each space group's standard setting. Each crystal was relaxed beforehand in r²SCAN+rVV10 in VASP. The learned potential PET-MAD ranked its faces and endings, and with D3 chose the arrangement, and but for magnetic metals and some other magnets set the film's thinning and inner displacements and each slab's far face, which DFT holds as they are. r²SCAN+rVV10 in our DFT code (PAW, 480 eV, dipole correction) relaxed up to 6 Å on each side of the interface, and the same atoms of each slab alone, for up to three pairs of endings. The values are those of the pair with the highest work of separation less the cost of its two cuts, which is the potential's less what the bare slabs gain in DFT. Band edges are those of the unstrained bulk crystals in HSE06, plus any spin–orbit shift from r²SCAN in VASP, lined up by the atoms' potentials in each slab's middle, and followed to the interface along any field there.", "check_against_measurements": {"summary": "The valence offsets were compared with published measurements on 103 pairs, whatever face was measured, and the conduction offsets on 40, many of them derived from measured gaps. They were 0.91 and 0.93 eV off (root mean square). Half of the valence offsets were within 0.38 eV, but 19 missed by over 1 eV, and the worst by 3.9 eV. Sorted afterwards, those with a face that is said to be made neutral by a partly filled plane, or with a warning of a field, did no better than predicting no change, and those with a gap of over 6 eV were about 1.2 eV off. The work and the dipole are unchecked. About a fifth of the library was added after this comparison: most of its magnets, ordered alloys and semimetals, every crystal of over 24 atoms, and those with Pr, Nd or a noble gas.", "properties": {"valence offset": {"bar": "missed, with a mean error in a change of 0.92 eV, against a bar of 0.35 and 1.76 for predicting no change", "least_change_taken_as_resolved": "0.95 eV"}, "conduction offset": {"bar": "missed, with a mean error in a change of 0.70 eV, against a bar of 0.35 and 1.42 for predicting no change", "least_change_taken_as_resolved": "0.95 eV"}}}, "known_limit": "Our DFT code often warns that a k-mesh, which is shifted off Γ, lacks the crystal's symmetry. For 107 bulk crystals with that warning, the HSE06 gaps were within 0.1 eV of VASP's. Its effect on the slabs is untested.", "warnings": ["Nothing tests how far the two crystals would react in time, or whether this interface could be grown. Other faces, endings or oxygen contents can give very different values."], "caution": "Some of these results are doubtful; see the notes after them.", "substrate": {"formula": "SrS", "space_group": "Fm-3m", "lattice_lengths_A": [6.025, 6.025, 6.025], "face": "(100)", "cells_in_the_ending": 1, "outer_planes_before_relaxing": "SrS, SrS at 3.0 Å", "on_the_relaxed_bare_face": "each element's outermost atom lies at a depth of 0.0 Å for S and 0.0 Å for Sr", "hse06_gap_eV": 3.42, "r2scan_rvv10_gap_without_spin_orbit_coupling_eV": 2.86, "spin_orbit_coupling_included": true, "bare_ionisation_energy_eV": 5.1, "bare_electron_affinity_eV": 1.68}, "film": {"formula": "TaRuSb", "space_group": "F-43m", "lattice_lengths_A": [6.141, 6.141, 6.141], "face": "(100)", "cells_in_the_ending": 2, "outer_planes_before_relaxing": "Ru, Ta₂Sb₂ at 1.5 Å", "on_the_relaxed_bare_face": "each element's outermost atom lies at a depth of 0.0 Å for Ru, 1.1 Å for Sb and 1.4 Å for Ta", "note": "The lattice lengths are the unstrained crystal's, and the bare levels the strained film's.", "hse06_gap_eV": 1.25, "r2scan_rvv10_gap_without_spin_orbit_coupling_eV": 0.86, "spin_orbit_coupling_included": true, "bare_ionisation_energy_eV": 4.59, "bare_electron_affinity_eV": 3.34}, "fit": "2 cells of TaRuSb(100) on 2 of SrS(100), with [001] along [001], in 36.3 Å² and 72 atoms; the film is strained by −1.9% and −1.9% in the plane and +1.8% along its normal", "values": {"valence_offset_eV": 2.51, "conduction_offset_eV": 0.34, "work_of_separation_J_per_m2": 1.34, "shortest_distance_across_A": 2.61, "interface_dipole_eV": 2.0, "alignment": "staggered (type II), with the lower conduction edge in SrS and the higher valence edge in TaRuSb"}, "standard_errors": {}, "definitions": {"valence_offset_eV": "The film's valence edge less the substrate's.", "conduction_offset_eV": "The film's conduction edge less the substrate's.", "work_of_separation_J_per_m2": "The energy to part the interface into two relaxed slabs, with the film still strained.", "shortest_distance_across_A": "The shortest distance between an atom of the substrate and one of the film.", "interface_dipole_eV": "How far joining raises the film's levels against the substrate's, from where a common vacuum level puts them."}, "search": ["the learned potential PET-MAD, with D3's dispersion, relaxed 32 placings, and has a work of separation of 1.19 J/m² for this one", "SrS ends, before relaxing and in one cell of its face, in SrS, SrS at 3.0 Å", "TaRuSb(100) is made neutral by a partly filled outer plane, and ends, before relaxing and in 2 cells of its face, in Ru, Ta₂Sb₂ at 1.5 Å"], "other_endings": [], "bonding": "shortest distance across 2.61 Å (Ru–S, the film's atom first); contacts within 1.17 times their covalent radii and 0.7 Å of both atoms' shortest: Ru–S 5.5 per nm² at 2.61–2.68 Å, Ta–S 5.5 per nm² at 2.89–2.99 Å, Ru–Sr 5.5 per nm² at 3.01 Å, Sb–Sr 5.5 per nm² at 3.22 Å", "structure": {"cell_A": [[4.26, 4.26, 0.0], [-4.26, 4.26, 0.0], [0.0, 0.0, 56.0]], "symbols": "Sr S Sr S Sr S Sr S Sr S Sr S Sr S Sr S Sr S Sr S Sr S Sr S Ru Ta Sb Ta Sb Ru Ru Ta Sb Ta Sb Ru Ru Ta Sb Ta Sb Ru Ru Ta Sb Ta Sb Ru Ru Ta Sb Ta Sb Ru Ru Ta Sb Ta Sb Ru Ru Ta Sb Ta Sb Ru Ru Ta Sb Ta Sb Ru", "substrate_atoms": 24, "positions_from_the_learned_potential_A": [[-2.13, 6.39, 7.34], [0.0, 4.26, 7.29], [-4.26, 4.26, 10.28], [2.13, 2.13, 10.29], [2.13, 2.13, 13.3], [0.0, 0.0, 13.3], [0.0, 0.0, 16.31], [-2.13, 6.39, 16.31], [2.09, 2.13, 19.34], [-0.01, 8.48, 19.34], [0.03, 8.35, 22.32], [1.93, 2.13, 22.74], [-2.13, 2.13, 7.34], [-4.26, 4.26, 7.29], [0.0, 4.26, 10.28], [-2.13, 2.13, 10.29], [-2.13, 2.13, 13.3], [0.0, 4.26, 13.3], [0.0, 4.26, 16.31], [2.13, 6.39, 16.31], [-2.1, 2.12, 19.26], [-0.01, 4.29, 19.34], [0.03, 4.42, 22.32], [-2.02, 2.12, 22.13], [-0.61, 6.39, 48.71], [3.65, 4.11, 47.31], [1.24, 2.12, 47.66], [-0.61, 4.39, 47.31], [1.8, 6.39, 47.66], [1.52, 4.25, 45.86], [-2.74, 4.25, 45.86], [1.53, 6.38, 44.34], [-0.61, 4.26, 44.29], [1.51, 2.12, 44.34], [3.65, 4.25, 44.29], [-0.61, 6.38, 42.77], [-0.61, 2.12, 42.77], [3.65, 4.25, 41.2], [1.52, 2.12, 41.2], [-0.61, 4.25, 41.2], [1.52, 6.38, 41.2], [1.52, 4.25, 39.64], [-2.74, 4.25, 39.64], [1.52, 6.38, 38.08], [-0.61, 4.25, 38.08], [1.52, 2.12, 38.08], [3.65, 4.25, 38.08], [-0.61, 6.38, 36.51], [-0.61, 2.12, 36.51], [3.65, 4.25, 34.95], [1.52, 2.12, 34.95], [-0.61, 4.25, 34.95], [1.52, 6.38, 34.95], [1.52, 4.25, 33.39], [-2.74, 4.25, 33.39], [1.52, 6.38, 31.82], [-0.61, 4.25, 31.82], [1.52, 2.12, 31.82], [3.65, 4.25, 31.82], [-0.61, 6.38, 30.26], [-0.61, 2.12, 30.26], [3.65, 4.25, 28.7], [1.52, 2.12, 28.71], [-0.61, 4.26, 28.71], [1.52, 6.38, 28.73], [1.52, 4.22, 27.16], [-2.74, 4.29, 27.16], [1.49, 6.39, 25.73], [-0.63, 4.4, 25.56], [1.44, 2.13, 25.52], [3.63, 4.12, 25.56], [-0.89, 2.13, 24.28]], "relaxed_positions_A": [[-2.13, 6.39, 7.34], [0.0, 4.26, 7.29], [-4.26, 4.26, 10.28], [2.13, 2.13, 10.29], [2.13, 2.13, 13.3], [0.0, 0.0, 13.3], [0.0, 0.0, 16.31], [-2.13, 6.39, 16.31], [2.01, 2.13, 19.34], [-0.08, 8.5, 19.29], [-0.16, 8.35, 22.24], [1.85, 2.13, 22.52], [-2.13, 2.13, 7.34], [-4.26, 4.26, 7.29], [0.0, 4.26, 10.28], [-2.13, 2.13, 10.29], [-2.13, 2.13, 13.3], [0.0, 4.26, 13.3], [0.0, 4.26, 16.31], [2.13, 6.39, 16.31], [-2.19, 2.13, 19.35], [-0.08, 4.28, 19.29], [-0.16, 4.43, 22.24], [-2.2, 2.13, 22.44], [-0.24, 6.39, 48.59], [4.02, 4.12, 47.19], [1.61, 2.13, 47.54], [-0.24, 4.4, 47.19], [2.17, 6.39, 47.53], [1.89, 4.26, 45.74], [-2.37, 4.26, 45.74], [1.9, 6.39, 44.22], [-0.24, 4.26, 44.17], [1.88, 2.13, 44.22], [4.02, 4.26, 44.17], [-0.24, 6.39, 42.65], [-0.24, 2.13, 42.65], [4.02, 4.26, 41.08], [1.89, 2.13, 41.08], [-0.24, 4.26, 41.08], [1.89, 6.39, 41.08], [1.89, 4.26, 39.52], [-2.37, 4.26, 39.52], [1.89, 6.39, 37.95], [-0.24, 4.26, 37.96], [1.89, 2.12, 37.95], [4.02, 4.26, 37.96], [-0.24, 6.39, 36.39], [-0.24, 2.13, 36.39], [4.02, 4.26, 34.83], [1.89, 2.13, 34.83], [-0.24, 4.26, 34.83], [1.89, 6.39, 34.83], [1.89, 4.26, 33.26], [-2.37, 4.26, 33.26], [1.89, 6.39, 31.7], [-0.24, 4.26, 31.7], [1.89, 2.12, 31.7], [4.02, 4.26, 31.7], [-0.24, 6.39, 30.14], [-0.24, 2.13, 30.14], [4.02, 4.25, 28.57], [1.89, 2.13, 28.58], [-0.24, 4.26, 28.57], [1.89, 6.39, 28.58], [1.9, 4.26, 27.03], [-2.36, 4.26, 27.03], [1.89, 6.39, 25.43], [-0.23, 4.39, 25.46], [1.89, 2.13, 25.41], [4.03, 4.13, 25.46], [-0.26, 2.13, 24.18]], "largest_force_eV_per_A": 0.043}, "notes_on_the_results": {"warnings": ["Alone, the slab of TaRuSb has states deep in its gap, as a face that isn't fully reconstructed does. Its bare levels, the dipole and the work may therefore be far from a real surface's, and so may the line-up where the crystals hardly bond.", "The joined cell has next to no gap in r²SCAN, so the offsets depend on how the states there are filled."]}, "run_times": ["structure search with the learned potential PET-MAD and D3 (72 atoms): 114 s on 16 vCPUs (Intel Xeon).", "r²SCAN+rVV10 potentials and edges of a bulk crystal in our DFT code, 2 runs (2 to 3 atoms): 4 to 5 s each on 16 vCPUs (AMD EPYC).", "HSE06 band edges of a bulk crystal in our DFT code, 2 runs (2 to 3 atoms): 4 to 8 s each on 16 vCPUs (AMD EPYC).", "r²SCAN+rVV10 relaxation of a slab in our DFT code, 3 runs (24 to 72 atoms): 34 to 951 s each on 16 vCPUs (Intel Xeon).", "r²SCAN+rVV10 single point of a slab in our DFT code, 3 runs (24 to 72 atoms): 23 to 95 s each on 16 vCPUs (Intel Xeon)."]}